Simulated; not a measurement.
{"formula": "Zr5S8", "space_group": "R-3m", "property": "Bader charges", "method": {"name": "r²SCAN, with Bader's analysis of the density", "program": "our DFT code", "known_error": "In our tests on over 100 crystals, our DFT code's and VASP's mean charges of an element differed by 0.01 e in the median, and by about 0.3 e at most, in perchlorates, where our DFT code's match a calculation with all the electrons."}, "notes": ["Sites are numbered by element in the order of the structure's list, and are given only where an element's atoms differ by 0.05 e or more.", "A Bader charge is not an oxidation state: in a salt it's usually smaller, and in an alloy it also counts how the atoms share the space.", "Our own script averages the atoms' charges, and gives any maximum of the density on a bond between two like atoms of a non-metal or metalloid to those atoms.", "Electrons between the atoms, as in an electride, count as an atom's unless the density has a maximum there."], "caution": "The crystal's structure or ground state is in some doubt; see the notes after the results.", "values": {"mean_charges_e": {"Zr": 1.99, "S": -1.25}, "charges_of_unlike_sites_e": {"Zr1": 1.97, "Zr2": 1.95, "Zr3": 2.02, "S1": -1.15, "S2": -1.28}, "mean_basin_volumes_Å3": {"Zr": 13.0, "S": 26.3}}, "structure": {"cell": {"a": 7.28, "c": 17.972}, "sites": [["Zr", "3a", 0, 0, 0], ["Zr", "3b", 0, 0, 0.5], ["Zr", "9d", 0.5, 0, 0.5], ["S", "6c", 0, 0, 0.2473], ["S", "18h", 0.1649, 0.8351, 0.5854]], "relaxed_in": "r²SCAN", "starting_structure": "a guess, made by putting other elements into another crystal's structure, and relaxing or resizing it with learned potentials"}, "ground_state": {"method": "r²SCAN", "program": "our DFT code", "energy_above_hull_meV_per_atom": 0, "magnetic_order": "none"}, "notes_on_the_results": {"notes": ["The remaining notes are on the crystal's structure and ground state.", "Learned potentials relaxed some other structures of this formula and put them higher, and DFT didn't calculate them, so one may still be lower."]}, "run_times": {"this_property": ["Our DFT code, r²SCAN single point with Bader charges (13 atoms, 7×7×7 k-mesh): 19 s on 4 vCPUs (AMD EPYC)."]}}